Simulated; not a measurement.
{"title": "Diffusion of Ar through Rh, as an interstitial", "series": ["Ar in elemental metals, between the sites", "Light impurities in Rh, between the sites"], "method": "Plane-wave PAW DFT in VASP 6.6.1, in a neutral periodic cell of the ideal crystal, of fixed size, with no spin–orbit coupling. The supercells have no spin, though PBEsol tested the guest's main structures for a moment. The learned potentials PET-OMat-S 1.0 and PET-MAD-S 1.6 proposed structures and shaped the optimiser's steps, and give none of the values. r²SCAN relaxed them with quicker settings: a coarse 2×2×2 k-mesh, a smearing of 0.2 eV, a cutoff of 400 eV, and softer PAW datasets, some with fewer semicore shells. Those also gave the guest's force constants, by central differences with the host held still. Its final energies are single points at 500 eV, with the recommended or harder datasets, on a 5×5×5 mesh in the coarse mesh's density (Harris's energy), extrapolated from a smearing of 0.1 eV to none. For those each structure was given any symmetry that it had within 0.1 Å, and stretched to those datasets' lattice, which was relaxed at 800 eV. r²SCAN+rVV10, PBEsol and RPBE gave single points at those structures on the coarse mesh, stretched to each one's own lattice (for r²SCAN+rVV10 only to first order, by the pressure), and take r²SCAN's correction for the mesh and its force constants. Each relaxed its own gases and elements.", "search": "Between them the potentials found 8 forms and tried 59 paths. r²SCAN's runs on those that could matter numbered 10 for single points, 1 for relaxations and 3 for searches for saddles. Each new saddle that converged was followed down to its ends. Twenty random cases were searched again, harder and from another seed but with the same potentials. They gave no path that was over 0.02 eV (1%) lower. The guest may push out a host atom that stays near, but the crystal has no other defect. In a real film, grain boundaries are often much faster than the lattice.", "definitions": "A migration barrier is the highest saddle of the lowest path found on which the guest can travel without end in those directions, over its lowest form. Directions are on the conventional cell's three axes. The diffusivity is a lone interstitial's, from harmonic transition-state theory for each hop found, summed over the crystal's network of them. It counts only the guest's own vibrations, and leaves out the host's, tunnelling, recrossing, expansion, melting and changes of phase. The theory fails where a barrier is under a few kT, and an error of 0.1 eV is 0.75 decades at 400 °C. The activation energy and D₀ are those of the tangent to ln D against 1/kT. The permeability is the interstitials' steady flux times a film's thickness, with 1 bar of each named gas on one side and no guest on the other. It assumes a dilute solution, surfaces in equilibrium with the gases, and that no compound of the guest forms, so under a reactive gas it's only a coefficient, to be scaled down to the guest's real activity. A relaxation volume is the defect's swelling of the crystal at a fixed shape: the rise in the cell's pressure times its volume, over the bulk modulus for an even scaling of the perfect crystal. A free crystal's can differ much where the crystal is anisotropic or its atoms shift under pressure, and a small one even in sign. The strain energy is roughly what the even swelling would release, and hasn't been taken off.", "known_errors": "We found no sound measurement for this sort of guest and host, so these values are unchecked. In tests, a still finer mesh moved barriers by up to 0.04 eV (3%) in eight cases, harder datasets at 600 eV by up to 0.01 eV (1%) in six, and a self-consistent density by as much in five. The fine mesh's own correction can be 0.2 eV (about 10%), so the path that the coarse one chose may not be quite the lowest. The cell's size wasn't tested. Relaxation volumes come from the coarse mesh, and were up to 12% off for five interstitials, and probably about 20% for copper's vacancy, though one doubtful test gave 50%. A hop that seemed to lie well under the highest had only one single point, which can miss its top.", "doubts": ["Some of these results are doubtful; see the notes after them."], "host": {"name": "Rh", "structure": "face-centred cubic", "space_group": "Fm-3m (225)", "r²SCAN lattice constants, Å": [3.806, 3.806, 3.806], "r²SCAN bulk modulus, under a uniform stretch with no relaxation, GPa": 282, "supercell": "108 sites, about 11 Å or more from their images"}, "traps": "In r²SCAN, a vacancy binds this guest by 7.17 eV. With vacancies in equilibrium, r²SCAN has only about 10^-41 of the guests as interstitials at 400 °C. So a measured diffusivity would be that much lower, unless the guest moves faster with vacancies, which wasn't calculated. Such traps lower the effective diffusivity, but not the steady permeation by interstitials.", "values": {"migration barrier in all three dimensions, eV": {"static": {"r²SCAN": 0.61, "r²SCAN+rVV10": 0.65, "PBEsol": 0.7, "RPBE": 0.51}, "with zero-point energies": {"r²SCAN": 0.59, "r²SCAN+rVV10": 0.63, "PBEsol": 0.68, "RPBE": 0.49}}, "agreement": "r²SCAN, r²SCAN+rVV10, PBEsol and RPBE put the lowest static barrier from 0.51 to 0.70 eV, a spread of 31% of r²SCAN's value.", "diffusivity": {"log₁₀ D, with D in m²/s": {"100 °C": {"r²SCAN": -14.7, "r²SCAN+rVV10": -15.1, "PBEsol": -15.9, "RPBE": -13.3}, "400 °C": {"r²SCAN": -11.0, "r²SCAN+rVV10": -11.3, "PBEsol": -11.7, "RPBE": -10.2}, "800 °C": {"r²SCAN": -9.3, "r²SCAN+rVV10": -9.5, "PBEsol": -9.7, "RPBE": -8.8}}, "activation energy at 400 °C, eV": {"r²SCAN": 0.61, "r²SCAN+rVV10": 0.65, "PBEsol": 0.7, "RPBE": 0.51}, "log₁₀ D₀ at 400 °C, with D₀ in m²/s": {"r²SCAN": -6.4, "r²SCAN+rVV10": -6.4, "PBEsol": -6.4, "RPBE": -6.4}}, "log₁₀ of the permeability, in atoms m⁻¹ s⁻¹": {"under Ar": {"100 °C": {"r²SCAN": -161.0, "r²SCAN+rVV10": -162.2, "PBEsol": -163.2, "RPBE": -158.1}, "400 °C": {"r²SCAN": -82.4, "r²SCAN+rVV10": -83.1, "PBEsol": -83.6, "RPBE": -80.8}, "800 °C": {"r²SCAN": -45.9, "r²SCAN+rVV10": -46.3, "PBEsol": -46.7, "RPBE": -44.9}}}}, "the lowest form, in r²SCAN": {"form": "The guest lies 1.65 Å from the nearest site, which is one of Rh.", "guest's nearest atoms' distances, Å": {"Rh": [2.12, 2.12, 2.12, 2.12]}, "guest's Bader charge, e": -0.11, "guest's Bader volume, Å³": 11.0, "quanta of the guest's vibrations, meV": [46, 46, 46], "relaxation volume, Å³": 26.2, "strain energy of the fixed cell, eV": 0.41, "atoms around the guest (x y z from it, Å)": "Rh 1.22 1.22 1.22; Rh -1.22 -1.22 1.22; Rh 1.22 -1.22 -1.22; Rh -1.22 1.22 -1.22; Rh 0.96 0.96 -2.88; Rh -0.96 -0.96 -2.88; Rh 0.96 -0.96 2.88; Rh -0.96 0.96 2.88; Rh -2.88 0.96 0.96; Rh 2.88 -0.96 0.96; Rh 0.96 -2.88 0.96; Rh -0.96 2.88 0.96; Rh -2.88 -0.96 -0.96; Rh 2.88 0.96 -0.96; Rh 0.96 2.88 -0.96; Rh -0.96 -2.88 -0.96"}, "the highest saddle for travel in all three dimensions, in r²SCAN": {"on a hop in which": "the guest moves 1.62 Å", "form": "The guest lies 1.61 Å from the nearest site, which is one of Rh.", "guest's nearest atoms' distances, Å": {"Rh": [2.14, 2.14, 2.14, 2.53, 2.53, 2.53, 2.74]}, "guest's Bader charge, e": -0.19, "guest's Bader volume, Å³": 11.1, "quanta of the guest's vibrations across the path, meV": [47, 47], "relaxation volume, Å³": 27.2, "strain energy of the fixed cell, eV": 0.44, "atoms around the guest (x y z from it, Å)": "Rh -0.52 0.52 2.01; Rh 2.01 0.52 -0.52; Rh -0.52 -2.01 -0.52; Rh -2.46 0.42 -0.42; Rh -0.42 2.46 -0.42; Rh -0.42 0.42 -2.46; Rh 1.58 -1.58 1.58; Rh -2.28 -1.52 1.52; Rh 1.52 2.28 1.52; Rh 1.52 -1.52 -2.28"}, "path": {"about": "These hops can be repeated without end, with any steps between forms that differ by under 0.35 Å, which are taken to have no barrier and aren't listed. Energies here are r²SCAN's with the quicker settings, which can be 0.1 eV or more off, over form A, which is the lowest. A form with no energy wasn't fully relaxed in DFT, and its shape may be a learned potential's.", "forms": {"A": {"energy, eV": 0.0, "form": "The guest lies 1.65 Å from the nearest site, which is one of Rh.", "guest's nearest atoms' distances, Å": {"Rh": [2.12, 2.12, 2.12, 2.12]}}, "B": {"energy, eV": null, "form": "The guest lies 1.88 Å from the nearest site, which is one of Rh.", "guest's nearest atoms' distances, Å": {"Rh": [2.21, 2.21, 2.21, 2.22, 2.22, 2.23]}}}, "hops": [{"from": "A", "to": "B", "in which": "the guest moves 1.62 Å", "top, eV": 0.61}, {"from": "B", "to": "A", "in which": "the guest moves 1.62 Å", "top, eV": 0.61}]}, "notes_on_the_results": {"doubts": ["The fixed cell holds 0.41 eV of strain with the lowest interstitial, and in a larger one its energy would probably be lower by half of that or more.", "The fixed cell holds 0.44 eV of strain with the highest saddle, and in a larger one its energy would probably be lower by half of that or more."]}, "run_times": ["a perfect crystal, relaxed in r²SCAN in VASP, 3 runs (1 atoms): 52 to 137 s each on 32 vCPUs (AMD EPYC, Intel Xeon).", "a perfect crystal, relaxed in PBEsol in VASP, 2 runs (1 atoms): 45 to 50 s each on 32 vCPUs (AMD EPYC).", "a perfect crystal, relaxed in RPBE in VASP, 2 runs (1 atoms): 49 s each on 32 vCPUs (AMD EPYC).", "a perfect crystal, relaxed in r²SCAN+rVV10 in VASP, 2 runs (1 atoms): 92 to 98 s each on 32 vCPUs (AMD EPYC).", "a reference gas, relaxed in r²SCAN in VASP, with its vibrations (1 atoms): 55 s on 16 vCPUs (AMD EPYC).", "a reference gas, relaxed in PBEsol in VASP, with its vibrations (1 atoms): 25 s on 16 vCPUs (Intel Xeon).", "a reference gas, relaxed in RPBE in VASP, with its vibrations (1 atoms): 31 s on 16 vCPUs (AMD EPYC).", "a reference gas, relaxed in r²SCAN+rVV10 in VASP, with its vibrations (1 atoms): 80 s on 16 vCPUs (Intel Xeon).", "single points in r²SCAN and r²SCAN+rVV10 in VASP, with Bader charges by critic2, and r²SCAN's levels on the fine mesh, 4 runs (108 to 109 atoms): 3,241 to 6,508 s each on 32 vCPUs (AMD EPYC).", "a PBEsol single point in VASP, on the coarse mesh, 4 runs (108 to 109 atoms): 963 to 1,242 s each on 16 vCPUs (AMD EPYC, Intel Xeon).", "a RPBE single point in VASP, on the coarse mesh, 4 runs (108 to 109 atoms): 1,125 to 1,645 s each on 16 vCPUs (AMD EPYC, Intel Xeon).", "a search for forms and paths with the learned potential PET-OMat-S 1.0, which only proposes structures (109 atoms): 439 s on 8 vCPUs (AMD EPYC).", "a search for forms and paths with the learned potential PET-MAD-S 1.6, which only proposes structures (109 atoms): 951 s on 8 vCPUs (AMD EPYC).", "the choice of the next runs, with any further paths from the learned potential PET-OMat-S 1.0, 6 runs: 2 to 4 s each on 4 vCPUs (AMD EPYC, Intel Xeon).", "a r²SCAN single point in VASP, to screen a proposed structure, 10 runs (109 atoms): 711 to 1,621 s each on 16 vCPUs (AMD EPYC, Intel Xeon).", "a r²SCAN relaxation in VASP, with the guest's force constants (109 atoms): 2,159 s on 32 vCPUs (AMD EPYC).", "a r²SCAN search for a saddle in VASP, with the guest's force constants and a descent to its ends, 2 runs (109 atoms): 4,166 to 7,376 s each on 32 vCPUs (AMD EPYC, Intel Xeon).", "a r²SCAN search for a saddle in VASP, from an elastic band, with the guest's force constants and a descent to its ends (109 atoms): 20,936 s on 32 vCPUs (AMD EPYC).", "PBEsol single points in VASP, with and without spin, 2 runs (109 atoms): 1,871 to 2,417 s each on 16 vCPUs (AMD EPYC, Intel Xeon)."]}